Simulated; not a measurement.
{"property": "how strain changes a point defect's energies", "host": "4H-SiC", "formula": "SiC", "defect": "Ge on a site of Si paired with a vacancy of C", "symbol": "Ge_Si–v_C", "method": "Plane-wave PAW DFT, in a supercell of 400 sites with one k-point at Γ, Gaussian smearing of 0.01 eV and no symmetry, at 0 K and without vibrations, dispersion or spin–orbit coupling. Each charge starts from its own lowest site, structure and spin, which a search of many sites, rebonded shapes and random moves had found in r²SCAN and HSE06, without strain and with an older build. HSE06 relaxed the atoms to 0.005 eV/Å without strain, and to 0.01 at each strain of the series. DD-r²SCAN and r²SCAN each moved the atoms again, without strain. Each method has its own lattice and elastic constants, and its cutoff's middle is 390 eV in HSE06, 450 eV in DD-r²SCAN and 450 eV in r²SCAN. DD-r²SCAN is a dielectric-dependent global hybrid on r²SCAN, whose 15.1% of exact exchange is the inverse of r²SCAN's optical permittivity. G₀W₀ gives only the slope of the host's gap, on r²SCAN's orbitals and lattice and among 6×6×2 k-points. Each relaxed cell was searched for lower electronic states, with an open shell's net spin held. A strained one starts from the unstrained structure and magnetic order, so another form may come lower under strain. Dipoles come from the stress less the perfect supercell's, averaged over the defect's own symmetry. Charged formation energies have Kumagai and Oba's correction, with r²SCAN's static permittivity and its slope in the strain. Their dipoles take the band edge's own slope, in place of the program's estimated offset.", "known_error": "Against measurements, and as a share of their mean size, HSE06 missed the volumes of 12 dopants in Si, Ge, GaAs and diamond by 20% on average, the pressure shifts of 16 levels in Si, Ge, GaAs and InP by 19%, and the traceless dipoles of 6 defects in Si and diamond by 26%, with every clear sign right. Most of those levels' shifts are largely the band's own. No other host was checked, and so no oxide or nitride.", "definitions": "Strain and stress are positive in tension. The conventional cell's a lies along x and its b in the plane of x and y, and tensors are listed as xx, yy, zz, yz, xz and xy. The elastic dipole is minus the formation energy's slope in the strain, with the atoms' chemical potentials fixed. The relaxation volume is that energy's slope in the pressure, where 1 Å³ is 6.24 meV/GPa. It's the crystal's change of volume at a fixed number of sites. An atom's listed neighbours are only its nearest, and may leave out bonds that are over about a tenth longer. So these volumes and the series leave out the new site that a vacancy's atom may take elsewhere, which its formation volume and enthalpy would include. A charged defect's values depend on where its electrons go, and have the Fermi level tied to the valence band's top unless they name the conduction band. Where a strain splits either edge, dipoles and slopes take its mean, while the series takes the highest valence state and the lowest conduction one. Under biaxial strain the crystal is a film on the named plane with a free face, and under uniaxial stress a bar along the named direction with free sides, both by linear elasticity. Slopes are for the printed orientation under each equivalent plane or direction. The series takes at each sign the one that lowers the energy most, as if the defect could turn. Each charge is oriented and turned by itself, so the difference of two charges' printed slopes needn't be a level's. The values hold only for the printed form and its copies under the host's symmetry. Any form on an unlike site or along an unlike bond (basal instead of along c, or the reverse) wasn't strained, though it can lie close in energy and have slopes of the other sign.", "notes": ["By the search it can also take the charge -2 and -1, at which it wasn't strained.", "At a biaxial strain of -2% in HSE06, the charge +1 may have changed its form, as an atom moved 0.19 Å and its energy is 44 meV lower than the stresses account for."], "host_crystal": {"space_group": "P6_3mc", "a_b_c_Å": {"HSE06": [3.073, 3.073, 10.056], "DD-r²SCAN": [3.069, 3.069, 10.048], "r²SCAN": [3.078, 3.078, 10.077]}, "volume_per_atom_Å3": {"HSE06": 10.28, "DD-r²SCAN": 10.25, "r²SCAN": 10.33}, "bulk_modulus_GPa": {"HSE06": 233, "DD-r²SCAN": 235, "r²SCAN": 227}, "elastic_constants_in_HSE06_GPa": {"C11": 528, "C12": 115, "C13": 58, "C33": 577, "C44": 171, "C66": 207}, "band_gap_eV": {"HSE06": 3.15, "DD-r²SCAN": 3.51, "r²SCAN": 2.61}, "gap_under_pressure_meV_per_GPa": {"HSE06": 2.4, "DD-r²SCAN": 3.0, "r²SCAN": 2.2, "G₀W₀": 4.4}, "dipole_to_add_per_unit_charge_for_the_conduction_band_in_HSE06_eV": [-2.6, -2.6, 6.7, 0.0, 0.0, 0.0]}, "states": [{"charge": 2, "net_spin_μB": 0, "structure_in_HSE06": {"point_group_within_0.1_Å": "m", "in_words": "One Ge has 3 C at 1.95 Å, and lies on a site of Si, which in the perfect crystal has 4 neighbours at a mean 1.89 Å. A site of C, which in the perfect crystal has 4 neighbours at a mean 1.88 Å, is empty, with 1 Ge at 1.84 Å and 3 Si at 2.02 to 2.13 Å from its middle.", "nearest_atoms_Å": ["Ge 0.75 0.43 0.31", "C 2.34 -0.48 -0.34", "C 0.76 2.27 -0.34", "C 0.77 0.44 2.26", "Si -0.74 -2.34 0.38", "Si -2.39 0.53 0.38", "Si -0.74 -0.43 -2.44"]}, "Bader_charges_and_volumes_in_HSE06": "Ge +1.10 e and 13.8 Å³; the perfect host's C -2.87 e and 16.3 Å³; the perfect host's Si +2.87 e and 4.3 Å³", "elastic_dipole_eV": {"HSE06": [3.2, 5.2, -0.3, -0.8, -1.4, -1.7], "DD-r²SCAN": [3.3, 5.4, -0.2, -0.9, -1.5, -1.8], "r²SCAN": [3.8, 5.8, -0.1, -0.8, -1.5, -1.8]}, "relaxation_volume_Å3": {"HSE06": 1.8, "DD-r²SCAN": 1.9, "r²SCAN": 2.2}, "relaxation_volume_with_the_Fermi_level_at_the_conduction_band_Å3": {"HSE06": 2.6, "DD-r²SCAN": 2.9, "r²SCAN": 2.9}, "slopes_of_the_formation_energy": {"meV_per_%_of_biaxial_strain": {"(0 0 1)": {"HSE06": -84, "DD-r²SCAN": -87, "r²SCAN": -95}}, "meV_per_%_of_strain_under_uniaxial_stress": {"[1 0 0], [1 1 0]": {"HSE06": -21, "DD-r²SCAN": -22, "r²SCAN": -26}, "[0 1 0]": {"HSE06": -57, "DD-r²SCAN": -60, "r²SCAN": -62}}}}, {"charge": 1, "net_spin_μB": 1, "structure_in_HSE06": {"point_group_within_0.04_Å": "m", "in_words": "One Ge has 3 C at 1.95 to 2.01 Å, and lies on a site of Si, which in the perfect crystal has 4 neighbours at a mean 1.89 Å. A site of C, which in the perfect crystal has 4 neighbours at a mean 1.88 Å, is empty, with 1 Ge at 1.79 Å and 3 Si at 1.95 to 1.97 Å from its middle. The largest moments, in μB, are 0.14 on Si, 0.14 on Si, 0.14 on Si and 0.12 on Ge.", "nearest_atoms_Å": ["Ge 0.74 0.43 0.25", "Si -0.81 -2.25 0.46", "C 2.39 -0.47 -0.29", "Si -2.35 0.42 0.46", "C 0.79 2.30 -0.29", "Si -0.65 -0.37 -2.22", "C 0.75 0.43 2.26"]}, "Bader_charges_and_volumes_in_HSE06": "Ge +1.09 e and 13.1 Å³", "elastic_dipole_eV": {"HSE06": [3.5, 0.4, 0.5, -3.2, -5.5, 2.7], "DD-r²SCAN": [3.8, 0.6, 0.5, -3.2, -5.5, 2.8], "r²SCAN": [3.8, 1.1, 1.1, -3.1, -5.3, 2.3]}, "relaxation_volume_Å3": {"HSE06": 1.0, "DD-r²SCAN": 1.1, "r²SCAN": 1.4}, "relaxation_volume_with_the_Fermi_level_at_the_conduction_band_Å3": {"HSE06": 1.4, "DD-r²SCAN": 1.6, "r²SCAN": 1.8}, "slopes_of_the_formation_energy": {"meV_per_%_of_biaxial_strain": {"(0 0 1)": {"HSE06": -38, "DD-r²SCAN": -44, "r²SCAN": -47}}, "meV_per_%_of_strain_under_uniaxial_stress": {"[1 0 0], [1 1 0]": {"HSE06": -34, "DD-r²SCAN": -37, "r²SCAN": -35}, "[0 1 0]": {"HSE06": 22, "DD-r²SCAN": 21, "r²SCAN": 14}}}}, {"charge": 0, "net_spin_μB": 0, "structure_in_HSE06": {"point_group_within_0.1_Å": "m", "in_words": "One Ge has 3 C at 1.95 to 2.09 Å, and lies 0.27 Å from a site of Si, which in the perfect crystal has 4 neighbours at a mean 1.89 Å. A site of C, which in the perfect crystal has 4 neighbours at a mean 1.88 Å, is empty, with 1 Ge at 1.74 Å and 3 Si at 1.85 to 1.89 Å from its middle.", "nearest_atoms_Å": ["Ge 0.74 0.43 0.18", "Si -0.92 -2.12 0.54", "Si -2.29 0.27 0.54", "Si -0.56 -0.32 -2.06", "C 2.43 -0.46 -0.24", "C 0.82 2.33 -0.24", "C 0.73 0.42 2.28"]}, "Bader_charges_and_volumes_in_HSE06": "Ge +1.04 e and 12.8 Å³", "elastic_dipole_eV": {"HSE06": [4.5, -4.9, 1.9, -5.3, -9.2, 8.1], "DD-r²SCAN": [4.9, -4.7, 2.2, -5.5, -9.4, 8.3], "r²SCAN": [4.7, -4.2, 2.8, -5.2, -9.0, 7.7]}, "relaxation_volume_Å3": {"HSE06": 0.4, "DD-r²SCAN": 0.6, "r²SCAN": 0.8}, "slopes_of_the_formation_energy": {"meV_per_%_of_biaxial_strain": {"(0 0 1)": {"HSE06": 8, "DD-r²SCAN": 1, "r²SCAN": -1}}, "meV_per_%_of_strain_under_uniaxial_stress": {"[1 0 0], [1 1 0]": {"HSE06": -54, "DD-r²SCAN": -57, "r²SCAN": -54}, "[0 1 0]": {"HSE06": 117, "DD-r²SCAN": 116, "r²SCAN": 106}}}}], "levels": [{"transition": "(+2/+1)", "above_the_valence_band_eV": {"HSE06": 1.68, "DD-r²SCAN": 1.76, "r²SCAN": 1.23}, "growth_of_its_distance_from_the_valence_band_meV_per_GPa": {"HSE06": -5, "DD-r²SCAN": -5, "r²SCAN": -5}, "growth_of_its_distance_from_the_conduction_band_meV_per_GPa": {"HSE06": 7, "DD-r²SCAN": 8, "r²SCAN": 7}}, {"transition": "(+1/0)", "above_the_valence_band_eV": {"HSE06": 1.73, "DD-r²SCAN": 1.95, "r²SCAN": 1.43}, "growth_of_its_distance_from_the_valence_band_meV_per_GPa": {"HSE06": -4, "DD-r²SCAN": -3, "r²SCAN": -4}, "growth_of_its_distance_from_the_conduction_band_meV_per_GPa": {"HSE06": 7, "DD-r²SCAN": 6, "r²SCAN": 6}}], "agreement_of_the_methods": "Each of the defect's volumes and slopes has 3 methods. Of the 18 that aren't close to zero, they differ on the sign of 1 (the biaxial slope for the charge 0 on (0 0 1)), and their range is a median 14% of the largest size. They agree on the order of the charges' volumes.", "series_in_HSE06": {"hydrostatic_pressure": {"volume_change_%": [-1.5, 0.0, 1.5], "pressure_GPa": [3.6, 0.0, -3.38], "band_gap_eV": [3.154, 3.146, 3.137], "charge_+2": {"change_in_formation_energy_meV": [36, 0, -45], "the_same_at_the_conduction_band_meV": [53, 0, -63], "mean_distance_from_Ge_to_its_3_nearest_C_Å": [1.94, 1.949, 1.957], "mean_distance_from_an_empty_site_of_C_to_its_neighbours_Å": [1.985, 2.006, 2.027]}, "charge_+1": {"change_in_formation_energy_meV": [18, 0, -28], "the_same_at_the_conduction_band_meV": [26, 0, -36], "mean_distance_from_Ge_to_its_3_nearest_C_Å": [1.962, 1.971, 1.98], "mean_distance_from_an_empty_site_of_C_to_its_neighbours_Å": [1.896, 1.916, 1.935]}, "charge_0": {"change_in_formation_energy_meV": [3, 0, -12], "mean_distance_from_Ge_to_its_3_nearest_C_Å": [1.989, 2.0, 2.011], "mean_distance_from_an_empty_site_of_C_to_its_neighbours_Å": [1.815, 1.831, 1.848]}, "(+2/+1)_above_the_valence_band_eV": [1.659, 1.677, 1.695], "(+1/0)_above_the_valence_band_eV": [1.717, 1.732, 1.747]}, "biaxial_strain_on_(0 0 1)": {"strain_%": [-2.0, -1.0, 0.0, 1.0, 2.0], "stress_GPa": [-13.71, -6.58, 0.0, 6.06, 11.62], "volume_change_per_unit_strain": 1.8, "band_gap_eV": [2.986, 3.073, 3.146, 3.145, 3.042], "rise_of_the_valence_top_beyond_its_mean_slope_meV": [14, 3, 0, 62, 158], "charge_+2": {"change_in_formation_energy_meV": [135, 76, 0, 25, 89], "the_same_at_the_conduction_band_meV": [-185, -70, 0, 23, -119], "mean_distance_from_Ge_to_its_3_nearest_C_Å": [1.934, 1.942, 1.949, 1.955, 1.962], "mean_distance_from_an_empty_site_of_C_to_its_neighbours_Å": [1.963, 1.984, 2.006, 2.029, 2.052]}, "charge_+1": {"change_in_formation_energy_meV": [-99, 12, 0, -5, -25], "the_same_at_the_conduction_band_meV": [-259, -61, 0, -6, -129], "mean_distance_from_Ge_to_its_3_nearest_C_Å": [1.949, 1.962, 1.971, 1.98, 1.989], "mean_distance_from_an_empty_site_of_C_to_its_neighbours_Å": [1.877, 1.893, 1.916, 1.941, 1.967]}, "charge_0": {"change_in_formation_energy_meV": [-106, -30, 0, -12, -63], "mean_distance_from_Ge_to_its_3_nearest_C_Å": [1.986, 1.992, 2.0, 2.009, 2.018], "mean_distance_from_an_empty_site_of_C_to_its_neighbours_Å": [1.792, 1.812, 1.831, 1.852, 1.873]}, "(+2/+1)_above_the_valence_band_eV": [1.444, 1.613, 1.677, 1.647, 1.563], "(+1/0)_above_the_valence_band_eV": [1.726, 1.691, 1.732, 1.725, 1.695]}, "uniaxial_stress_along_[1 0 0]_unless_another_is_named": {"strain_%": [-1.0, 0.0, 1.0], "stress_GPa": [-5.12, 0.0, 4.87], "volume_change_per_unit_strain": 0.71, "band_gap_eV": [3.04, 3.146, 3.068], "rise_of_the_valence_top_beyond_its_mean_slope_meV": [55, 0, 50], "charge_+2": {"direction": ["[1 0 0]", null, "[0 1 0]"], "change_in_formation_energy_meV": [123, 0, 34], "the_same_at_the_conduction_band_meV": [-89, 0, -122], "mean_distance_from_Ge_to_its_3_nearest_C_Å": [1.948, 1.949, 1.956], "mean_distance_from_an_empty_site_of_C_to_its_neighbours_Å": [1.998, 2.006, 2.016]}, "charge_+1": {"direction": ["[0 1 0]", null, "[1 0 0]"], "change_in_formation_energy_meV": [21, 0, 1], "the_same_at_the_conduction_band_meV": [-85, 0, -77], "mean_distance_from_Ge_to_its_3_nearest_C_Å": [1.962, 1.971, 1.972], "mean_distance_from_an_empty_site_of_C_to_its_neighbours_Å": [1.905, 1.916, 1.925]}, "charge_0": {"direction": ["[0 1 0]", null, "[1 0 0]"], "change_in_formation_energy_meV": [-127, 0, -61], "mean_distance_from_Ge_to_its_3_nearest_C_Å": [1.993, 2.0, 2.001], "mean_distance_from_an_empty_site_of_C_to_its_neighbours_Å": [1.824, 1.831, 1.839]}, "(+2/+1)_above_the_valence_band_eV": [1.575, 1.677, 1.644], "(+1/0)_above_the_valence_band_eV": [1.584, 1.732, 1.67]}}, "run_times": ["HSE06 relaxation and search for lower states of the perfect supercell, in the DFT code (400 atoms): 36 s on one H200.", "HSE06 relaxation and search for lower states, in the DFT code, 4 runs (399 atoms): 35 to 47 s each on one H100.", "HSE06 relaxations and searches for lower states under strain of the perfect supercell, in the DFT code, 4 runs (400 atoms): 63 to 113 s each on one H200.", "HSE06 relaxations and searches for lower states under strain, in the DFT code, 3 runs (399 atoms): 208 to 228 s each on one H100.", "DD-r²SCAN relaxation and search for lower states of the perfect supercell, in the DFT code (400 atoms): 45 s on one H100.", "DD-r²SCAN relaxation and search for lower states, in the DFT code, 3 runs (399 atoms): 46 to 65 s each on one H100.", "r²SCAN relaxation and search for lower states of the perfect supercell, in the DFT code (400 atoms): 122 s on 16 vCPUs (AMD EPYC).", "r²SCAN relaxation and search for lower states, in the DFT code, 3 runs (399 atoms): 179 to 473 s each on 16 vCPUs (AMD EPYC 9755)."]}